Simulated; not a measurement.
{"material": "P-31m Ta₂N(10-10) on P4/ncc Sr₃SiO₅(110)", "family": "metals on semiconductors and insulators", "design": {"substrate": "Sr3SiO5", "film": "Ta2N", "fit": 1}, "method": "One abrupt interface between two stoichiometric slabs in vacuum, at 0 K, with the film strained to the substrate. Indices are on the axes of each space group's standard setting. Each crystal was relaxed beforehand in r²SCAN+rVV10 in VASP. The learned potential PET-MAD ranked its faces and endings, and with D3 chose the arrangement, and but for magnetic metals and some other magnets set the film's thinning and inner displacements and each slab's far face, which DFT holds as they are. r²SCAN+rVV10 in our DFT code (PAW, 480 eV, dipole correction) relaxed up to 6 Å on each side of the interface, and the same atoms of each slab alone, for up to three pairs of endings. The values are those of the pair with the highest work of separation less the cost of its two cuts, which is the potential's less what the bare slabs gain in DFT. Band edges are those of the unstrained bulk crystals in HSE06, plus any spin–orbit shift from r²SCAN in VASP, lined up by the atoms' potentials in each slab's middle, and followed to the interface along any field there.", "check_against_measurements": {"summary": "The barriers were compared with published measurements on 249 pairs, whatever face was measured and with a pair's two barriers related by its measured gap, and were 0.45 eV off for electrons and 0.53 for holes (root mean square), with the largest misses on wide gaps. Their differences between two substrates under one metal beat predicting none, though for electrons only narrowly without the gaps of over 5 eV, but those between two metals on one substrate didn't: they were 0.44 eV off against 0.38, though 70% of those measured at 0.2 eV or more had the right sign. The works were compared with those of 62 pairs, mostly from liquid drops on ceramics or glass and then raised by 28% (the median by which the solid metals' calculated surface energies exceed their liquids' measured surface tensions), and were 0.76 J/m² too high on average, most of all on nitrides, SiC and diamond, and their differences were worse than predicting none (1.04 against 0.54 J/m²). The dipole is unchecked. Where two metals' barriers were calculated to differ by 0.65 eV or more, the measured difference was typically a third of that, so a ranking of metals is the calculation's, and may not hold in real contacts. The 25 electron barriers that were calculated at 0.6 eV or less, with 1.5 eV or more for holes, were 0.5 eV too low on average. About a fifth of the library was added after this comparison: most of its magnets, ordered alloys and semimetals, every crystal of over 24 atoms, and those with Pr, Nd or a noble gas. Eleven electron barriers with those metals, seven of them Cr's, were then 0.77 eV off, or 0.43 without Cr on BN, which was 2.2 eV too low. Three more were stopped unfinished.", "properties": {"electron barrier": {"bar": "missed, with an error in a change of substrate of 0.63 eV, against a bar of 0.40 and 1.31 for predicting no change", "least_change_taken_as_resolved": "0.65 eV"}, "hole barrier": {"bar": "missed, with an error in a change of substrate of 0.80 eV, against a bar of 0.40 and 1.71 for predicting no change", "least_change_taken_as_resolved": "0.8 eV"}}, "failed": {"a barrier's change between two metals on one substrate": "an error of 0.44 eV, against a bar of 0.40 and 0.38 for predicting no change", "work of separation": "an error in a change of 1.04 J/m², against a bar of 0.45 and 0.54 for predicting no change"}}, "known_limit": "Against measurements of liquid metals on crystals with a gap, this method's works of separation did worse than predicting no change. They are those of ideal, clean faces, and can be many times the measured ones, above all on diamond, SiC and nitrides.", "warnings": ["Only those faces of Sr₃SiO₅ that have small cells were tried, so it may have one of lower energy.", "Nothing tests how far the two crystals would react in time, or whether this interface could be grown. Other faces, endings or oxygen contents can give very different values."], "caution": "Some of these results are doubtful; see the notes after them.", "substrate": {"formula": "Sr3SiO5", "space_group": "P4/ncc", "lattice_lengths_A": [6.902, 6.902, 10.787], "face": "(110)", "cells_in_the_ending": 1, "outer_planes_before_relaxing": "Sr, Sr₂O₂ at 0.6 Å, Sr at 1.3 Å, O₄ at 1.8 Å (the cut goes through a plane of Sr₂, and leaves it partly filled, with Sr)", "on_the_relaxed_bare_face": "each element's outermost atom lies at a depth of 0.0 Å for Sr, 0.4 Å for O and 2.8 Å for Si", "hse06_gap_eV": 5.61, "r2scan_rvv10_gap_without_spin_orbit_coupling_eV": 4.64, "spin_orbit_coupling_included": true, "bare_ionisation_energy_eV": 3.95, "bare_electron_affinity_eV": -1.66}, "film": {"formula": "Ta2N", "space_group": "P-31m", "lattice_lengths_A": [5.279, 5.279, 4.923], "face": "(10-10)", "cells_in_the_ending": 1, "outer_planes_before_relaxing": "Ta₂N, Ta₂N at 1.5 Å", "on_the_relaxed_bare_face": "each element's outermost atom lies at a depth of 0.0 Å for N and 0.1 Å for Ta", "note": "The lattice lengths are the unstrained crystal's, and the bare levels the strained film's.", "bare_work_function_eV": 4.26}, "fit": "4 cells of Ta₂N(10-10) on 1 of Sr₃SiO₅(110), with [0001] along [1-10], in 105.3 Å² and 252 atoms; the film is strained by +2.2% and −0.9% in the plane and −0.3% along its normal", "values": {"electron_barrier_eV": 1.87, "hole_barrier_eV": 3.74, "work_of_separation_J_per_m2": 2.09, "shortest_distance_across_A": 1.86, "interface_dipole_eV": 4.05}, "standard_errors": {"electron_barrier_eV": 0.09, "hole_barrier_eV": 0.09, "interface_dipole_eV": 0.09}, "definitions": {"electron_barrier_eV": "The substrate's conduction edge less the Fermi level.", "hole_barrier_eV": "The Fermi level less the substrate's valence edge.", "work_of_separation_J_per_m2": "The energy to part the interface into two relaxed slabs, with the film still strained.", "shortest_distance_across_A": "The shortest distance between an atom of the substrate and one of the film.", "interface_dipole_eV": "How far joining raises the film's levels against the substrate's, from where a common vacuum level puts them.", "standard_errors": "Rough allowances for tied endings, a field in a slab, charge in r²SCAN's bands or a semimetal's gap on the k-mesh. They aren't statistical, and leave out the method's own error."}, "search": ["the learned potential PET-MAD, with D3's dispersion, relaxed 30 placings of 2 pairs of endings, and has a work of separation of 2.17 J/m² for this one", "Sr₃SiO₅ ends, before relaxing and in one cell of its face, in Sr, Sr₂O₂ at 0.6 Å, Sr at 1.3 Å, O₄ at 1.8 Å (the cut goes through a plane of Sr₂, and leaves it partly filled, with Sr)", "Ta₂N ends, before relaxing and in one cell of its face, in Ta₂N, Ta₂N at 1.5 Å"], "other_endings": ["in the same DFT with Sr₃SiO₅ ending in Sr₂O₂, Sr₂ at 0.6 Å, O₄ at 1.2 Å, Sr₄Si₄O₄ at 2.4 Å (the cut goes through a plane of Sr₄O₄, and leaves it partly filled, with Sr₂O₂), which ranks 0.12 J/m² behind: electron barrier 2.31 eV, hole barrier 3.30 eV, dipole +2.78 eV and work of separation 1.95 J/m², with a bare ionisation energy of 4.77 eV for Sr₃SiO₅ and Ta–O nearest across (its joined cell's furthest atom, of O, moved 1.02 Å)"], "bonding": "shortest distance across 1.86 Å (Ta–O, the film's atom first); contacts within 1.17 times their covalent radii and 0.7 Å of both atoms' shortest: Ta–O 4.7 per nm² at 1.86–2.18 Å, N–Sr 3.8 per nm² at 2.56–2.84 Å, Ta–Sr 2.8 per nm² at 3.34–4.10 Å", "structure": {"cell_A": [[9.762, 0.0, 0.0], [0.0, 10.787, 0.0], [0.0, 0.0, 48.0]], "symbols": "Sr Sr Sr O O Sr O O O O O O O O Sr Sr Sr Sr Si Si Si Si O O O O O O O O Sr Sr Sr Sr Sr Sr O O O O Sr Sr O O O O O O O O Sr Sr Sr Sr Si Si Si Si O O O O O O O O Sr Sr Sr Sr Sr Sr O O O O Sr Sr O O O O O O O O Sr Sr Sr Sr Si Si Si Si O O O O O O O O Sr Sr Sr Sr Sr Sr O O O O Sr Sr O O O O O O O O Sr Sr Sr Sr Si Si Si Si O O O O O O O O Sr Sr Sr O O Sr Ta Ta N Ta Ta N Ta Ta N Ta Ta N Ta Ta N Ta Ta N Ta Ta N Ta Ta N Ta Ta N Ta Ta N Ta Ta N Ta Ta N Ta Ta N Ta Ta N Ta Ta N Ta Ta N Ta Ta N Ta Ta N Ta Ta N Ta Ta N Ta Ta N Ta Ta N Ta Ta N Ta Ta N Ta Ta N Ta Ta N Ta Ta N Ta Ta N Ta Ta N Ta Ta N Ta Ta N Ta Ta N Ta Ta N Ta Ta N Ta Ta N Ta Ta N", "substrate_atoms": 144, "positions_from_the_learned_potential_A": [[5.08, 8.15, 7.17], [7.77, 0.19, 7.86], [7.64, 5.14, 8.01], [7.1, 2.83, 7.71], [7.12, 8.7, 7.56], [4.96, 2.61, 8.34], [0.01, 4.44, 8.91], [5.28, 6.2, 8.58], [4.32, 9.67, 8.77], [0.05, 0.91, 8.88], [3.73, 4.26, 9.75], [8.46, 6.4, 10.15], [6.07, 0.81, 9.55], [1.29, 9.72, 10.41], [1.75, 2.79, 10.1], [2.94, 8.05, 10.24], [8.05, 2.58, 10.15], [6.83, 8.17, 10.09], [4.73, 10.72, 9.96], [0.11, 0.0, 10.23], [9.75, 5.4, 10.22], [4.94, 5.33, 9.94], [1.31, 6.28, 10.53], [6.24, 4.34, 10.23], [8.44, 10.01, 10.42], [3.62, 1.11, 10.24], [4.7, 6.39, 11.16], [9.52, 4.33, 11.45], [0.27, 1.13, 11.41], [5.01, 9.79, 11.28], [9.74, 8.09, 11.88], [4.85, 2.71, 11.9], [2.42, 0.05, 12.5], [7.28, 10.7, 12.59], [7.34, 5.36, 12.48], [2.45, 5.46, 12.61], [2.46, 3.0, 12.52], [7.28, 7.87, 12.56], [7.27, 2.37, 12.5], [2.51, 8.28, 12.61], [0.0, 2.7, 13.17], [4.88, 8.09, 13.17], [5.13, 4.4, 13.71], [0.25, 6.39, 13.71], [9.51, 9.79, 13.71], [4.63, 0.99, 13.71], [8.49, 4.4, 14.74], [3.61, 6.39, 14.74], [1.27, 0.99, 14.74], [6.15, 9.79, 14.74], [6.69, 2.7, 14.98], [7.95, 8.09, 14.98], [3.07, 2.7, 14.98], [1.81, 8.09, 14.98], [0.0, 0.0, 14.98], [4.88, 0.0, 14.98], [4.88, 5.39, 14.98], [0.0, 5.39, 14.98], [6.15, 6.39, 15.23], [1.27, 4.4, 15.23], [3.61, 9.79, 15.23], [8.49, 0.99, 15.23], [9.51, 6.39, 16.26], [4.63, 4.4, 16.26], [5.13, 0.99, 16.26], [0.25, 9.79, 16.26], [4.88, 8.09, 16.79], [0.0, 2.7, 16.79], [7.32, 0.08, 17.42], [2.44, 10.71, 17.42], [2.44, 5.32, 17.42], [7.32, 5.47, 17.42], [7.32, 2.98, 17.42], [2.44, 7.81, 17.42], [2.44, 2.42, 17.42], [7.32, 8.37, 17.42], [4.88, 2.7, 18.06], [0.0, 8.09, 18.06], [0.25, 4.4, 18.59], [5.13, 6.39, 18.59], [4.63, 9.79, 18.59], [9.51, 0.99, 18.59], [3.61, 4.4, 19.62], [8.49, 6.39, 19.62], [6.15, 0.99, 19.62], [1.27, 9.79, 19.62], [1.81, 2.7, 19.86], [3.07, 8.09, 19.86], [7.95, 2.7, 19.86], [6.69, 8.09, 19.86], [4.88, 0.0, 19.86], [0.0, 0.0, 19.86], [0.0, 5.39, 19.86], [4.88, 5.39, 19.86], [1.27, 6.39, 20.11], [6.15, 4.4, 20.11], [8.49, 9.79, 20.11], [3.61, 0.99, 20.11], [4.63, 6.39, 21.14], [9.51, 4.4, 21.14], [0.25, 0.99, 21.14], [5.13, 9.79, 21.14], [9.72, 8.07, 21.6], [4.92, 2.67, 21.69], [2.44, 10.74, 22.21], [7.31, 10.73, 22.25], [7.27, 5.34, 22.35], [2.4, 5.44, 22.26], [2.53, 2.96, 22.24], [7.36, 7.85, 22.25], [7.29, 2.47, 22.35], [2.36, 8.28, 22.26], [9.74, 2.69, 22.91], [4.89, 8.08, 22.96], [5.02, 4.16, 24.14], [0.03, 6.53, 23.8], [9.45, 9.86, 23.25], [4.92, 1.12, 23.84], [8.41, 4.34, 24.55], [3.52, 6.27, 24.42], [1.4, 0.83, 24.36], [6.35, 9.83, 24.6], [6.71, 2.61, 24.82], [7.95, 7.98, 24.63], [3.09, 2.64, 24.52], [1.85, 8.07, 24.61], [0.01, 10.77, 24.55], [4.96, 10.64, 24.87], [4.94, 5.61, 24.9], [9.68, 5.29, 24.84], [6.17, 6.5, 24.41], [1.21, 4.3, 24.65], [3.67, 9.72, 24.56], [8.65, 1.12, 24.89], [9.73, 5.78, 26.42], [4.89, 5.48, 26.55], [4.91, 0.39, 26.45], [0.11, 9.69, 25.76], [9.73, 2.91, 26.55], [2.37, 10.53, 26.65], [2.47, 5.26, 26.62], [2.59, 7.84, 26.9], [2.45, 2.49, 26.81], [7.65, 10.4, 26.78], [0.21, 0.6, 40.68], [2.23, 7.9, 40.68], [1.22, 9.64, 40.83], [2.47, 10.57, 39.32], [9.73, 8.72, 39.32], [8.54, 1.56, 39.39], [2.45, 7.83, 37.78], [9.75, 0.67, 37.78], [1.22, 9.64, 37.8], [9.76, 8.76, 36.27], [2.45, 10.53, 36.27], [1.22, 1.55, 36.26], [2.46, 7.84, 34.75], [9.73, 0.66, 34.75], [8.54, 9.64, 34.75], [2.45, 10.54, 33.23], [9.76, 8.74, 33.24], [1.22, 6.94, 33.23], [9.73, 0.64, 31.8], [2.48, 7.83, 31.75], [1.23, 9.62, 31.71], [2.54, 10.54, 30.21], [9.68, 8.72, 30.2], [8.57, 6.91, 30.15], [2.21, 7.9, 28.72], [0.19, 0.67, 29.06], [1.18, 9.68, 28.79], [0.21, 5.99, 40.68], [2.23, 2.51, 40.68], [1.22, 4.25, 40.83], [2.47, 5.18, 39.32], [9.73, 3.33, 39.32], [8.54, 6.95, 39.39], [2.45, 2.43, 37.78], [9.75, 6.06, 37.78], [1.22, 4.25, 37.8], [9.76, 3.36, 36.27], [2.45, 5.14, 36.27], [1.22, 6.94, 36.26], [2.46, 2.45, 34.75], [9.73, 6.05, 34.75], [8.54, 4.25, 34.75], [2.46, 5.14, 33.2], [0.01, 3.37, 33.23], [1.24, 1.56, 33.25], [9.76, 6.06, 31.71], [2.47, 2.45, 31.72], [1.24, 4.26, 31.67], [2.47, 5.16, 30.12], [9.7, 3.39, 30.19], [8.5, 1.57, 30.29], [2.33, 2.48, 28.72], [0.0, 6.0, 28.61], [1.16, 4.25, 28.65], [5.09, 0.6, 40.68], [7.11, 7.9, 40.68], [6.1, 9.64, 40.83], [7.35, 10.57, 39.32], [4.85, 8.72, 39.32], [3.66, 1.56, 39.39], [7.33, 7.83, 37.78], [4.87, 0.67, 37.78], [6.1, 9.64, 37.8], [4.88, 8.76, 36.27], [7.33, 10.53, 36.27], [6.1, 1.55, 36.26], [7.35, 7.84, 34.75], [4.85, 0.66, 34.75], [3.66, 9.64, 34.75], [7.31, 10.52, 33.25], [4.85, 8.74, 33.21], [6.07, 6.93, 33.23], [4.88, 0.67, 31.7], [7.33, 7.82, 31.76], [6.07, 9.63, 31.7], [7.35, 10.52, 30.24], [4.83, 8.71, 30.14], [3.67, 6.93, 30.01], [7.07, 7.79, 28.92], [5.06, 0.57, 28.61], [6.15, 9.61, 28.67], [5.09, 5.99, 40.68], [7.11, 2.51, 40.68], [6.1, 4.25, 40.83], [7.35, 5.18, 39.32], [4.85, 3.33, 39.32], [3.66, 6.95, 39.39], [7.33, 2.43, 37.78], [4.87, 6.06, 37.78], [6.1, 4.25, 37.8], [4.88, 3.36, 36.27], [7.33, 5.14, 36.27], [6.1, 6.94, 36.26], [7.35, 2.45, 34.75], [4.85, 6.05, 34.75], [3.66, 4.25, 34.75], [7.32, 5.14, 33.23], [4.86, 3.36, 33.22], [6.08, 1.55, 33.25], [4.86, 6.06, 31.64], [7.33, 2.46, 31.78], [6.08, 4.26, 31.69], [7.39, 5.13, 30.18], [4.84, 3.32, 30.17], [3.72, 1.53, 30.08], [7.15, 2.42, 28.88], [5.1, 5.86, 28.55], [6.18, 4.18, 28.74]], "relaxed_positions_A": [[5.08, 8.15, 7.17], [7.77, 0.19, 7.86], [7.64, 5.14, 8.01], [7.1, 2.83, 7.71], [7.12, 8.7, 7.56], [4.96, 2.61, 8.34], [0.01, 4.44, 8.91], [5.28, 6.2, 8.58], [4.32, 9.67, 8.77], [0.05, 0.91, 8.88], [3.73, 4.26, 9.75], [8.46, 6.4, 10.15], [6.07, 0.81, 9.55], [1.29, 9.72, 10.41], [1.75, 2.79, 10.1], [2.94, 8.05, 10.24], [8.05, 2.58, 10.15], [6.83, 8.17, 10.09], [4.73, 10.72, 9.96], [0.11, 0.0, 10.23], [9.75, 5.4, 10.22], [4.94, 5.33, 9.94], [1.31, 6.28, 10.53], [6.24, 4.34, 10.23], [8.44, 10.01, 10.42], [3.62, 1.11, 10.24], [4.7, 6.39, 11.16], [9.52, 4.33, 11.45], [0.27, 1.13, 11.41], [5.01, 9.79, 11.28], [9.74, 8.09, 11.88], [4.85, 2.71, 11.9], [2.42, 0.05, 12.5], [7.28, 10.7, 12.59], [7.34, 5.36, 12.48], [2.45, 5.46, 12.61], [2.46, 3.0, 12.52], [7.28, 7.87, 12.56], [7.27, 2.37, 12.5], [2.51, 8.28, 12.61], [0.0, 2.7, 13.17], [4.88, 8.09, 13.17], [5.13, 4.4, 13.71], [0.25, 6.39, 13.71], [9.51, 9.79, 13.71], [4.63, 0.99, 13.71], [8.49, 4.4, 14.74], [3.61, 6.39, 14.74], [1.27, 0.99, 14.74], [6.15, 9.79, 14.74], [6.69, 2.7, 14.98], [7.95, 8.09, 14.98], [3.07, 2.7, 14.98], [1.81, 8.09, 14.98], [0.0, 0.0, 14.98], [4.88, 0.0, 14.98], [4.88, 5.39, 14.98], [0.0, 5.39, 14.98], [6.15, 6.39, 15.23], [1.27, 4.4, 15.23], [3.61, 9.79, 15.23], [8.49, 0.99, 15.23], [9.51, 6.39, 16.26], [4.63, 4.4, 16.26], [5.13, 0.99, 16.26], [0.25, 9.79, 16.26], [4.88, 8.09, 16.79], [0.0, 2.7, 16.79], [7.32, 0.08, 17.42], [2.44, 10.71, 17.42], [2.44, 5.32, 17.42], [7.32, 5.47, 17.42], [7.32, 2.98, 17.42], [2.44, 7.81, 17.42], [2.44, 2.42, 17.42], [7.32, 8.37, 17.42], [4.88, 2.7, 18.06], [0.0, 8.09, 18.06], [0.25, 4.4, 18.59], [5.13, 6.39, 18.59], [4.63, 9.79, 18.59], [9.51, 0.99, 18.59], [3.61, 4.4, 19.62], [8.49, 6.39, 19.62], [6.15, 0.99, 19.62], [1.27, 9.79, 19.62], [1.81, 2.7, 19.86], [3.07, 8.09, 19.86], [7.95, 2.7, 19.86], [6.69, 8.09, 19.86], [4.88, 0.0, 19.86], [0.0, 0.0, 19.86], [0.0, 5.39, 19.86], [4.88, 5.39, 19.86], [1.27, 6.39, 20.11], [6.15, 4.4, 20.11], [8.49, 9.79, 20.11], [3.61, 0.99, 20.11], [4.63, 6.39, 21.14], [9.51, 4.4, 21.14], [0.25, 0.99, 21.14], [5.13, 9.79, 21.14], [9.71, 8.06, 21.62], [4.93, 2.67, 21.7], [2.44, 10.73, 22.22], [7.33, 10.71, 22.3], [7.28, 5.34, 22.35], [2.4, 5.44, 22.28], [2.52, 2.93, 22.22], [7.36, 7.87, 22.24], [7.29, 2.5, 22.32], [2.37, 8.26, 22.24], [9.74, 2.68, 22.91], [4.9, 8.08, 22.97], [4.98, 4.15, 24.12], [0.04, 6.53, 23.8], [9.5, 9.84, 23.25], [4.94, 1.12, 23.83], [8.44, 4.32, 24.53], [3.52, 6.29, 24.41], [1.39, 0.84, 24.38], [6.34, 9.8, 24.58], [6.7, 2.64, 24.82], [7.95, 7.94, 24.71], [3.08, 2.61, 24.52], [1.85, 8.08, 24.6], [0.01, 10.76, 24.55], [4.97, 10.62, 24.86], [4.93, 5.61, 24.88], [9.71, 5.27, 24.83], [6.17, 6.46, 24.35], [1.25, 4.29, 24.6], [3.66, 9.74, 24.54], [8.61, 1.1, 24.8], [9.78, 5.73, 26.42], [4.9, 5.5, 26.53], [4.93, 0.36, 26.45], [0.09, 9.7, 25.77], [9.69, 2.89, 26.53], [2.37, 10.5, 26.66], [2.49, 5.23, 26.64], [2.6, 7.85, 26.91], [2.42, 2.53, 26.81], [7.63, 10.43, 26.77], [0.2, 0.63, 40.67], [2.22, 7.94, 40.67], [1.21, 9.68, 40.82], [2.46, 10.61, 39.31], [9.72, 8.76, 39.3], [8.53, 1.59, 39.38], [2.44, 7.86, 37.77], [9.73, 0.71, 37.77], [1.21, 9.68, 37.79], [9.74, 8.79, 36.26], [2.43, 10.57, 36.26], [1.21, 1.59, 36.25], [2.45, 7.88, 34.74], [9.72, 0.69, 34.74], [8.53, 9.68, 34.74], [2.45, 10.57, 33.23], [9.75, 8.78, 33.23], [1.21, 6.98, 33.23], [9.72, 0.68, 31.77], [2.46, 7.87, 31.73], [1.21, 9.66, 31.71], [2.54, 10.56, 30.18], [9.68, 8.76, 30.17], [8.57, 6.95, 30.15], [2.22, 7.9, 28.73], [0.17, 0.68, 29.04], [1.19, 9.71, 28.79], [0.2, 6.03, 40.67], [2.22, 2.54, 40.67], [1.21, 4.28, 40.82], [2.46, 5.21, 39.31], [9.72, 3.36, 39.3], [8.53, 6.98, 39.38], [2.44, 2.47, 37.77], [9.73, 6.1, 37.77], [1.21, 4.28, 37.79], [9.74, 3.4, 36.26], [2.43, 5.17, 36.26], [1.21, 6.98, 36.25], [2.45, 2.48, 34.74], [9.72, 6.09, 34.74], [8.53, 4.28, 34.74], [2.45, 5.18, 33.2], [-0.01, 3.41, 33.21], [1.22, 1.59, 33.24], [9.77, 6.1, 31.67], [2.45, 2.47, 31.7], [1.22, 4.29, 31.67], [2.46, 5.19, 30.1], [9.69, 3.42, 30.14], [8.51, 1.59, 30.26], [2.34, 2.49, 28.71], [-0.03, 6.05, 28.58], [1.17, 4.27, 28.68], [5.08, 0.63, 40.67], [7.1, 7.94, 40.67], [6.09, 9.68, 40.82], [7.34, 10.61, 39.31], [4.84, 8.76, 39.3], [3.65, 1.59, 39.38], [7.32, 7.86, 37.77], [4.85, 0.71, 37.77], [6.09, 9.68, 37.79], [4.86, 8.79, 36.26], [7.31, 10.57, 36.26], [6.09, 1.59, 36.25], [7.33, 7.88, 34.74], [4.84, 0.69, 34.74], [3.65, 9.68, 34.74], [7.3, 10.54, 33.24], [4.85, 8.78, 33.22], [6.07, 6.97, 33.22], [4.88, 0.71, 31.67], [7.34, 7.85, 31.73], [6.07, 9.64, 31.69], [7.34, 10.55, 30.2], [4.8, 8.77, 30.14], [3.67, 6.95, 30.0], [7.09, 7.83, 28.92], [5.03, 0.59, 28.6], [6.11, 9.62, 28.69], [5.08, 6.03, 40.67], [7.1, 2.54, 40.67], [6.09, 4.28, 40.82], [7.34, 5.21, 39.31], [4.84, 3.36, 39.3], [3.65, 6.98, 39.38], [7.32, 2.47, 37.77], [4.85, 6.1, 37.77], [6.09, 4.28, 37.79], [4.86, 3.4, 36.26], [7.31, 5.17, 36.26], [6.09, 6.98, 36.25], [7.33, 2.48, 34.74], [4.84, 6.09, 34.74], [3.65, 4.28, 34.74], [7.31, 5.17, 33.22], [4.85, 3.4, 33.23], [6.08, 1.58, 33.25], [4.86, 6.1, 31.63], [7.32, 2.48, 31.74], [6.08, 4.29, 31.7], [7.39, 5.16, 30.15], [4.81, 3.39, 30.17], [3.71, 1.57, 30.09], [7.14, 2.46, 28.89], [5.08, 5.9, 28.53], [6.14, 4.21, 28.76]], "largest_force_eV_per_A": 0.061}, "notes_on_the_results": {"warnings": ["The slab of Sr₃SiO₅ carries a field, by which its levels are put 0.60 eV lower at the interface than in its middle. The values are less sure for that.", "Alone, the slab of Sr₃SiO₅ has states deep in its gap, as a face that isn't fully reconstructed does. Its bare levels, the dipole and the work may therefore be far from a real surface's, and so may the line-up where the crystals hardly bond.", "The joined cell has rearranged, moving an atom of Sr in Sr₃SiO₅ by 3.3 Å, and another search could end elsewhere."]}, "run_times": ["structure search with the learned potential PET-MAD and D3 (252 atoms): 832 s on 16 vCPUs (AMD EPYC).", "r²SCAN+rVV10 potentials and edges of a bulk crystal in our DFT code (36 atoms): 10 s on 16 vCPUs (AMD EPYC).", "HSE06 band edges of a bulk crystal in our DFT code (36 atoms): 8 s on 60 vCPUs (AMD EPYC).", "r²SCAN+rVV10 relaxation of a slab in our DFT code, 5 runs (108 to 252 atoms): 143 to 2,046 s each on 16 vCPUs (AMD EPYC, Intel Xeon).", "r²SCAN+rVV10 single point of a slab in our DFT code, 2 runs (252 atoms): 449 to 786 s each on 60 vCPUs (AMD EPYC, Intel Xeon).", "r²SCAN+rVV10 single point of a slab in our DFT code, 3 runs (108 to 144 atoms): 178 to 294 s each on 16 vCPUs (AMD EPYC)."]}